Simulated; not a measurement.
{"series": "Adsorption of ClF3 on β-Si₃N₄(0001)", "what_changes": "how the surface is ended", "about": "These values are gathered from the members' own records, and the series may have further members that aren't given here. A pair of members is compared in the methods that have both. The methods disagree on it if two put it in opposite orders, each by more than any stated margin, and it's otherwise too close to tell if one is within that margin. Signs are counted likewise. A percentage is null where the mean size is within the margin. Agreement between methods doesn't show that they're right.", "quantities": [{"quantity": "adsorption energy, in eV", "methods_and_checks": ["Plane-wave PAW DFT, with one adsorbate in a periodic slab's cell. A learned potential proposed the poses, r²SCAN+rVV10 relaxed the best, and the other functionals took its lowest structure, which they relaxed again on metals and left as it was elsewhere, so another form may be lower in them. Each value is for the lowest structure found in which the adsorbate stays whole, counted from the clean slab and the free adsorbate, and is negative for binding. A member that reacted in every start, or in effect in its lowest structure, is missing. Reactions weren't searched for and no barrier was calculated, so a member with no remark on a lower product may be only metastable too. Members can also differ in their cell, as each one's coverage shows, and unlike surfaces in their slab's thickness and in how fully they're ended."], "members": [{"member": "β-Si₃N₄(0001) with 6.0 F and 6.0 NH per nm²", "note": "0.7 per nm²; hydrogen-bonded; its class is unchecked against measurements", "r²SCAN+rVV10": -0.41, "rev-vdW-DF2": -0.32, "RPBE-D3": -0.27, "HSE06-D3": -0.32, "ωB97M-V": -0.38}, {"member": "β-Si₃N₄(0001) with 6.0 NH₂ and 6.0 NH per nm²", "note": "0.7 per nm²; Cl bonded to the surface's N at 2.04 Å, hydrogen-bonded; the search also met a lower product of a reaction, at -1.98 eV in r²SCAN+rVV10; its class is unchecked against measurements", "r²SCAN+rVV10": -1.34, "rev-vdW-DF2": -1.38, "RPBE-D3": -1.36, "HSE06-D3": -0.99, "ωB97M-V": -0.77}, {"member": "β-Si₃N₄(0001) with 6.0 OH and 6.0 NH per nm²", "note": "0.7 per nm²; Cl partly bonded to the surface's O at 2.26 Å, hydrogen-bonded; counted from a metastable form of the clean slab; the search also met a lower product of a reaction, at -1.24 eV in r²SCAN+rVV10; that product may have a partly filled band, so its energy may depend more than usual on the coverage; its class is unchecked against measurements", "r²SCAN+rVV10": -0.63, "rev-vdW-DF2": -0.61, "RPBE-D3": -0.46, "HSE06-D3": -0.43, "ωB97M-V": -0.41}], "agreement": {"margin": 0.05, "all methods": {"on_each_member's_sign": {"agree": 3, "disagree": 0}, "on_each_pair's_order": {"agree": 2, "disagree": 0, "too_close_to_tell": 1}}, "rev-vdW-DF2 against r²SCAN+rVV10": {"on_each_member's_sign": {"agree": 3, "disagree": 0}, "on_each_pair's_order": {"agree": 3, "disagree": 0}, "mean_difference": 0.0233, "mean_absolute_difference_as_percent_of_the_mean_size": 6.3, "mean_absolute_difference_in_changes_between_members_as_percent_of_their_mean_size": 14.0}, "RPBE-D3 against r²SCAN+rVV10": {"on_each_member's_sign": {"agree": 3, "disagree": 0}, "on_each_pair's_order": {"agree": 3, "disagree": 0}, "mean_difference": 0.0967, "mean_absolute_difference_as_percent_of_the_mean_size": 13.9, "mean_absolute_difference_in_changes_between_members_as_percent_of_their_mean_size": 20.4}, "HSE06-D3 against r²SCAN+rVV10": {"on_each_member's_sign": {"agree": 3, "disagree": 0}, "on_each_pair's_order": {"agree": 3, "disagree": 0}, "mean_difference": 0.213, "mean_absolute_difference_as_percent_of_the_mean_size": 26.9, "mean_absolute_difference_in_changes_between_members_as_percent_of_their_mean_size": 28.0}, "ωB97M-V against r²SCAN+rVV10": {"on_each_member's_sign": {"agree": 3, "disagree": 0}, "on_each_pair's_order": {"agree": 2, "disagree": 0, "too_close_to_tell": 1}, "mean_difference": 0.273, "mean_absolute_difference_as_percent_of_the_mean_size": 34.5, "mean_absolute_difference_in_changes_between_members_as_percent_of_their_mean_size": 58.1}}}]}